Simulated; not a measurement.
{"formula": "Pt15ZnSn4", "space_group": "P4/mmm", "property": "Bader charges", "method": {"name": "r²SCAN, with Bader's analysis of the density", "program": "our DFT code", "known_error": "In our tests on over 100 crystals, our DFT code's and VASP's mean charges of an element differed by 0.01 e in the median, and by about 0.3 e at most, in perchlorates, where our DFT code's match a calculation with all the electrons."}, "notes": ["Sites are numbered by element in the order of the structure's list, and are given only where an element's atoms differ by 0.05 e or more.", "A Bader charge is not an oxidation state: in a salt it's usually smaller, and in an alloy it also counts how the atoms share the space.", "Our own script averages the atoms' charges, and gives any maximum of the density on a bond between two like atoms of a non-metal or metalloid to those atoms.", "Electrons between the atoms, as in an electride, count as an atom's unless the density has a maximum there.", "The values leave out spin–orbit coupling."], "structure": {"cell": {"a": 3.999, "c": 19.995}, "sites": [["Pt", "1a", 0, 0, 0], ["Pt", "2e", 0, 0.5, 0.5], ["Pt", "2g", 0, 0, 0.1974], ["Pt", "2g", 0, 0, 0.3991], ["Pt", "4i", 0, 0.5, 0.0941], ["Pt", "4i", 0, 0.5, 0.2974], ["Zn", "1c", 0.5, 0.5, 0], ["Sn", "2h", 0.5, 0.5, 0.1923], ["Sn", "2h", 0.5, 0.5, 0.3976]], "relaxed_in": "r²SCAN", "starting_structure": "a guess, made by putting other elements into another crystal's structure, and relaxing or resizing it with learned potentials"}, "values": {"mean_charges_e": {"Pt": -0.38, "Zn": 0.78, "Sn": 1.25}, "charges_of_unlike_sites_e": {"Pt1": -0.22, "Pt2": -0.4, "Pt3": -0.44, "Pt4": -0.43, "Pt5": -0.36, "Pt6": -0.4}, "mean_basin_volumes_Å3": {"Pt": 17.1, "Zn": 9.9, "Sn": 13.4}}, "ground_state": {"method": "r²SCAN", "program": "our DFT code", "energy_above_hull_meV_per_atom": 0, "magnetic_order": "none"}, "run_times": {"this_property": ["Our DFT code, r²SCAN single point with Bader charges (20 atoms, 676 k-points): 23 s on 16 vCPUs (AMD EPYC)."]}}